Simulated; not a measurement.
{"series": "Adsorption of the hydrides of Si, P, S and Cl on a free sheet of graphene", "what_changes": "the element", "about": "These values are gathered from the members' own records, and the series may have further members that aren't given here. A pair of members is compared in the methods that have both. The methods disagree on it if two put it in opposite orders, each by more than any stated margin, and it's otherwise too close to tell if one is within that margin. Signs are counted likewise. A percentage is null where the mean size is within the margin. Agreement between methods doesn't show that they're right.", "quantities": [{"quantity": "adsorption energy, in eV", "methods_and_checks": ["Plane-wave PAW DFT, with one adsorbate in a periodic slab's cell. A learned potential proposed the poses, r²SCAN+rVV10 relaxed the best, and the other functionals took its lowest structure, which they relaxed again on metals and left as it was elsewhere, so another form may be lower in them. Each value is for the lowest structure found in which the adsorbate stays whole, counted from the clean slab and the free adsorbate, and is negative for binding. A member that reacted in every start, or in effect in its lowest structure, is missing. Reactions weren't searched for and no barrier was calculated, so a member with no remark on a lower product may be only metastable too. Members can also differ in their cell, as each one's coverage shows, and unlike surfaces in their slab's thickness and in how fully they're ended."], "members": [{"member": "SiH4", "note": "0.8 per nm²; no bond to the surface; its class is unchecked against measurements", "r²SCAN+rVV10": -0.21, "rev-vdW-DF2": -0.21, "RPBE-D3": -0.2}, {"member": "PH3", "note": "0.8 per nm²; no bond to the surface; its class is unchecked against measurements", "r²SCAN+rVV10": -0.19, "rev-vdW-DF2": -0.19, "RPBE-D3": -0.19}, {"member": "H2S", "note": "0.8 per nm²; no bond to the surface; its class is unchecked against measurements", "r²SCAN+rVV10": -0.17, "rev-vdW-DF2": -0.17, "RPBE-D3": -0.18}, {"member": "HCl", "note": "0.8 per nm²; no bond to the surface; its class is unchecked against measurements", "r²SCAN+rVV10": -0.16, "rev-vdW-DF2": -0.15, "RPBE-D3": -0.18}], "agreement": {"margin": 0.05, "all methods": {"on_each_member's_sign": {"agree": 4, "disagree": 0}, "on_each_pair's_order": {"agree": 0, "disagree": 0, "too_close_to_tell": 6}}, "rev-vdW-DF2 against r²SCAN+rVV10": {"on_each_member's_sign": {"agree": 4, "disagree": 0}, "on_each_pair's_order": {"agree": 0, "disagree": 0, "too_close_to_tell": 6}, "mean_difference": 0.0025, "mean_absolute_difference_as_percent_of_the_mean_size": 1.4, "mean_absolute_difference_in_changes_between_members_as_percent_of_their_mean_size": null}, "RPBE-D3 against r²SCAN+rVV10": {"on_each_member's_sign": {"agree": 4, "disagree": 0}, "on_each_pair's_order": {"agree": 0, "disagree": 0, "too_close_to_tell": 6}, "mean_difference": -0.005, "mean_absolute_difference_as_percent_of_the_mean_size": 5.5, "mean_absolute_difference_in_changes_between_members_as_percent_of_their_mean_size": null}}}]}